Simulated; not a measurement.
{"subject": "Diffusion of Si along the coincidence interface of Rh(111) with Ti-terminated TiN(111)", "series": ["Solutes and the host's own atoms diffusing along the coincidence interface of Rh(111) with Ti-terminated TiN(111), in which the moving element changes", "Diffusion of Si along interfaces of Rh (fcc), in which the liner or cap changes"], "method": "Plane-wave PAW r²SCAN, at a cutoff of 510 eV, with no spin–orbit coupling, zero-point energy, tunnelling or entropy. The periodic cell has 187 sites and one defect, 10.7 Å from its images. Its size is fixed, as are the atoms at its second interface, 13.2 Å away through the Rh and 9.4 Å on the other side. The perfect crystal's cell has 108 sites, and meshes that are about as dense. A learned potential proposed the defect's forms and the hops between them, some of several atoms at once, from 4.5 Å into the Rh, where heights are negative, to 1.0 Å beyond the interface. The guest wasn't tried on the sites of the TiN or inside that, where it may lie lower. An optimiser of ours then relaxed on r²SCAN's forces the forms that might be lowest, and the forms and saddles of the lowest routes, aiming at 0.03 eV/Å, on 4 k-points and with a Gaussian smearing of 0.25 eV. Those runs had no spin. It passed by those of the host's hops that the potential, corrected by the case's DFT results, put about 0.3 eV or more under their route's top. Hops in which atoms pass from site to site in a ring round the cell were left out. Each relaxed hop was traced from end to end, in steps that move no atom by more than about 1 Å, so a short one may have no points but its ends and its top. No frequencies were calculated. Each energy is a single point on 25 k-points, with a search for lower electronic states, extrapolated from a smearing of 0.15 eV. There the program solves a few k-points and interpolates to the rest, and the search's trials take a coarser mesh. The other methods are such single points on r²SCAN's deciding structures, on 25 k-points, scaled to their own volume of Rh: PBEsol (480 eV, lengths × 0.9943) and RPBE (480 eV, lengths × 1.0142). Lengths, charges and moments are r²SCAN's. A route is a chain of hops that carries Si on without end, at least partly along the named direction, and its migration barrier is its highest point over that defect's lowest form. A guest and its vacancy or extra atom travel together, within about half the cell's width, so routes on which they part are left out. Each activation energy counts from the lowest state in its own cell, so where the interface binds the mover it can have a higher one than the crystal and still carry more. An activation energy adds the cost of forming that defect from the lowest state of Si in the same cell, with the host's atoms taken from or given to the perfect crystal.", "known_errors": "In random cases without a gap, a second search, twice as hard and on another potential, changed the easiest direction's value by 0.03 eV on average (2% of the mean value), and by over 0.1 eV in 4 of 32, and the other direction's by 0.02 eV on average (1% of the mean value), and by over 0.1 eV in 3 of 32. In tests, mostly of metals' grain boundaries, a new search in a cell of about twice the area changed the easiest direction's value by 0.15 eV on average (8% of the mean value), and by over 0.1 eV in 7 of 12, and the other direction's by 0.13 eV on average (6% of the mean value), and by over 0.1 eV in 3 of 11. One ordered boundary or interface at 0 K isn't a real one, which is more disordered and has many routes.", "lab_check": "This sort missed its lab check, of activation energies along wires' interfaces. Differences between liners or caps were off by 0.39 eV, or 128% of their measured size. Real liners and caps are often amorphous, and ours are crystals.", "clean_interface": {"method": "r²SCAN", "surface_cells_of_wire_and_partner": [16, 13], "angle_between_their_shortest_lattice_vectors_deg": 13.9, "wire_strain_percent": 0, "partner_principal_strains_percent": [-0.4, -0.4], "wire_thickness_A": 13.2, "partner_thickness_A": 9.4, "wire_atoms_in_a_full_layer": 16, "wire_atoms_added_at_the_interface": 0, "wires_outer_layers": [{"atoms": 16, "spacing_from_the_partners_first_layer_A": 2.15}], "pairs_across_the_interface": {"Rh-N": {"shortest_A": 3.32}, "Rh-Ti": {"shortest_A": 2.34, "within_3.62_A": {"pairs_per_nm2": 54.0, "mean_A": 2.91}}}, "work_of_separation_J_m2": 5.56, "work_of_parting_one_layer_within_the_wire_J_m2": 3.4, "found_by": "learned potentials' searches over translations and the number of the wire's atoms, with the lowest forms relaxed in r²SCAN. The orientation and termination were chosen, and the interface was kept sharp."}, "in_the_perfect_crystal": [{"defect": "Si on a site", "searched": {"PET-MAD": {"starts": 5, "forms": 1}, "r²SCAN": {"forms": 1}}, "forms": [{"form": "A", "Si": {"neighbours_A": {"Rh": [2.66, 2.66, 2.66, 2.66, 2.66, 2.66, 2.66, 2.66, 2.66, 2.66, 2.66, 2.66]}, "next_atom_beyond_those_A": 3.8, "Voronoi_volume_A3": 13.3, "from_the_nearest_Rh_site_A": 0.0, "Bader_charge_e": 0.66}, "over_the_lowest_form_eV": {"r²SCAN": 0.0}}], "lowest_form_over_the_lowest_state_of_Si_here_eV": {"r²SCAN": 0.0, "PBEsol": 0.0, "RPBE": 0.0}}, {"defect": "Si in place of Rh, with one Rh vacancy", "searched": {"PET-MAD": {"starts": 20, "forms": 5, "paths": 9}, "r²SCAN": {"forms": 1, "paths": 2}}, "forms": [{"form": "A", "Si": {"neighbours_A": {"Rh": [2.6, 2.6, 2.6, 2.6, 2.66, 2.66, 2.68, 2.68, 2.68, 2.68, 2.69]}, "next_atom_beyond_those_A": 3.75, "Voronoi_volume_A3": 14.1, "from_the_nearest_Rh_site_A": 0.04, "Bader_charge_e": 0.65}, "emptiest_Rh_site_before_it_was_emptied": {"neighbours_A": {"Rh": [2.69, 2.69, 2.69, 2.69, 2.69, 2.69, 2.69, 2.69, 2.69, 2.69, 2.69, 2.69]}, "next_atom_beyond_those_A": 3.8, "Voronoi_volume_A3": 13.7}, "nearest_atom_to_that_site_now_A": 2.61, "Si_to_that_A": 2.65, "over_the_lowest_form_eV": {"r²SCAN": 0.0}}], "lowest_form_over_the_lowest_state_of_Si_here_eV": {"r²SCAN": 1.71, "PBEsol": 1.93, "RPBE": 1.59}, "main_hops": [{"hop": 1, "between_forms": ["A", "A"], "atoms_that_move_A": [["Si", 2.61]], "Si_at_the_top": {"neighbours_A": {"Rh": [2.32, 2.32, 2.32, 2.32]}, "next_atom_beyond_those_A": 2.95, "Voronoi_volume_A3": 16.3, "Bader_charge_e": 1.23}, "top_over_its_two_ends_eV": {"r²SCAN": [0.42, 0.42]}, "top_over_the_lowest_form_eV": {"r²SCAN": 0.42}}, {"hop": 2, "between_forms": ["A", "A"], "atoms_that_move_A": [["Rh", 2.55]], "Rh_at_the_top": {"neighbours_A": {"Si": [2.28], "Rh": [2.44, 2.51, 2.71, 2.71, 2.72]}, "next_atom_beyond_those_A": 3.19, "Voronoi_volume_A3": 17.2, "Bader_charge_e": -0.29}, "top_over_its_two_ends_eV": {"r²SCAN": [1.15, 1.15]}, "top_over_the_lowest_form_eV": {"r²SCAN": 1.15}}], "lowest_route_in_any_direction": {"hops_in_a_repeat": 4, "repeat_A": 2.69, "highest_hop": 2, "migration_barrier_eV": {"r²SCAN": 1.15, "PBEsol": 1.31, "RPBE": 1.03}}}, {"defect": "Si as an interstitial, or on a site beside an interstitial Rh atom", "not_calculated": "The learned potential put this defect's forms, and any routes that it found, over 1 eV above another's."}], "at_the_interface": [{"defect": "Si on a site", "searched": {"PET-MAD": {"starts": 28, "forms": 12}, "r²SCAN": {"forms": 7}}, "forms": [{"form": "A", "Si": {"height_A": -3.37, "neighbours_A": {"Rh": [2.6, 2.63, 2.64, 2.64, 2.64, 2.64, 2.65, 2.67, 2.69, 2.72, 2.79, 2.83]}, "next_atom_beyond_those_A": 3.76, "Voronoi_volume_A3": 13.6, "from_the_nearest_Rh_site_A": 0.05, "Bader_charge_e": 0.59}, "over_the_lowest_form_eV": {"r²SCAN": 0.0}}, {"form": "B", "Si": {"height_A": -3.42, "neighbours_A": {"Rh": [2.55, 2.59, 2.61, 2.61, 2.62, 2.65, 2.67, 2.68, 2.71, 2.75, 2.79, 2.89]}, "next_atom_beyond_those_A": 3.71, "Voronoi_volume_A3": 13.5, "from_the_nearest_Rh_site_A": 0.07, "Bader_charge_e": 0.61}, "over_the_lowest_form_eV": {"r²SCAN": 0.03}}, {"form": "C", "Si": {"height_A": -3.45, "neighbours_A": {"Rh": [2.56, 2.57, 2.57, 2.67, 2.67, 2.67, 2.68, 2.68, 2.68, 2.72, 2.72, 2.72]}, "next_atom_beyond_those_A": 3.74, "Voronoi_volume_A3": 13.3, "from_the_nearest_Rh_site_A": 0.07, "Bader_charge_e": 0.62}, "over_the_lowest_form_eV": {"r²SCAN": 0.05}}], "lowest_form_over_the_lowest_state_of_Si_here_eV": {"r²SCAN": 0.0, "PBEsol": 0.0, "RPBE": 0.0}}, {"defect": "Si in place of Rh, with one Rh vacancy", "searched": {"PET-MAD": {"starts": 292, "forms": 271, "paths": 619}, "r²SCAN": {"forms": 21, "paths": 14, "further_tops_looked_at": 15}}, "forms": [{"form": "A", "Si": {"height_A": -3.42, "neighbours_A": {"Rh": [2.55, 2.58, 2.58, 2.6, 2.61, 2.62, 2.64, 2.68, 2.69, 2.74, 2.75]}, "next_atom_beyond_those_A": 3.68, "Voronoi_volume_A3": 13.7, "from_the_nearest_Rh_site_A": 0.11, "Bader_charge_e": 0.62}, "emptiest_Rh_site_before_it_was_emptied": {"height_A": -1.18, "neighbours_A": {"Ti": [2.34], "Rh": [2.65, 2.65, 2.65, 2.66, 2.68, 2.69, 2.7, 2.71, 2.73]}, "next_atom_beyond_those_A": 3.4, "Voronoi_volume_A3": 14.0}, "nearest_atom_to_that_site_now_A": 2.12, "Si_to_that_A": 2.66, "over_the_lowest_form_eV": {"r²SCAN": 0.0}}, {"form": "B", "Si": {"height_A": -3.38, "neighbours_A": {"Rh": [2.58, 2.59, 2.6, 2.63, 2.64, 2.65, 2.67, 2.68, 2.69, 2.71, 2.74]}, "next_atom_beyond_those_A": 3.73, "Voronoi_volume_A3": 14.1, "from_the_nearest_Rh_site_A": 0.07, "Bader_charge_e": 0.59}, "emptiest_Rh_site_before_it_was_emptied": {"height_A": -1.18, "neighbours_A": {"Ti": [2.34], "Rh": [2.65, 2.65, 2.65, 2.66, 2.68, 2.69, 2.7, 2.71, 2.73]}, "next_atom_beyond_those_A": 3.4, "Voronoi_volume_A3": 14.0}, "nearest_atom_to_that_site_now_A": 2.13, "Si_to_that_A": 2.76, "over_the_lowest_form_eV": {"r²SCAN": 0.05}}, {"form": "C", "Si": {"height_A": -3.42, "neighbours_A": {"Rh": [2.48, 2.52, 2.56, 2.57, 2.57, 2.62, 2.66, 2.74, 2.75, 2.8, 2.9]}, "next_atom_beyond_those_A": 3.68, "Voronoi_volume_A3": 13.7, "from_the_nearest_Rh_site_A": 0.11, "Bader_charge_e": 0.66}, "emptiest_Rh_site_before_it_was_emptied": {"height_A": -3.38, "neighbours_A": {"Rh": [2.65, 2.65, 2.65, 2.68, 2.68, 2.68, 2.69, 2.69, 2.69, 2.71, 2.71, 2.71]}, "next_atom_beyond_those_A": 3.77, "Voronoi_volume_A3": 13.7}, "nearest_atom_to_that_site_now_A": 2.37, "Si_to_that_A": 2.79, "over_the_lowest_form_eV": {"r²SCAN": 0.08}}, {"form": "D", "Si": {"height_A": -3.33, "neighbours_A": {"Rh": [2.59, 2.61, 2.63, 2.64, 2.64, 2.66, 2.66, 2.7, 2.7, 2.71, 2.72]}, "next_atom_beyond_those_A": 3.77, "Voronoi_volume_A3": 14.2, "from_the_nearest_Rh_site_A": 0.12, "Bader_charge_e": 0.58}, "emptiest_Rh_site_before_it_was_emptied": {"height_A": -1.18, "neighbours_A": {"Ti": [2.34], "Rh": [2.65, 2.65, 2.65, 2.66, 2.68, 2.69, 2.7, 2.71, 2.73]}, "next_atom_beyond_those_A": 3.4, "Voronoi_volume_A3": 14.0}, "nearest_atom_to_that_site_now_A": 2.13, "Si_to_that_A": 2.57, "over_the_lowest_form_eV": {"r²SCAN": 0.09}}, {"form": "E", "Si": {"height_A": -3.47, "neighbours_A": {"Rh": [2.5, 2.52, 2.54, 2.55, 2.56, 2.66, 2.67, 2.69, 2.69, 2.74, 2.81]}, "next_atom_beyond_those_A": 3.67, "Voronoi_volume_A3": 13.5, "from_the_nearest_Rh_site_A": 0.12, "Bader_charge_e": 0.67}, "emptiest_Rh_site_before_it_was_emptied": {"height_A": -3.35, "neighbours_A": {"Rh": [2.65, 2.65, 2.66, 2.68, 2.68, 2.68, 2.69, 2.7, 2.71, 2.71, 2.76, 2.79]}, "next_atom_beyond_those_A": 3.76, "Voronoi_volume_A3": 13.9}, "nearest_atom_to_that_site_now_A": 2.29, "Si_to_that_A": 2.8, "over_the_lowest_form_eV": {"r²SCAN": 0.13}}, {"form": "F", "Si": {"height_A": -3.37, "neighbours_A": {"Rh": [2.57, 2.61, 2.61, 2.63, 2.63, 2.65, 2.68, 2.68, 2.73, 2.77, 2.81]}, "next_atom_beyond_those_A": 3.75, "Voronoi_volume_A3": 14.4, "from_the_nearest_Rh_site_A": 0.05, "Bader_charge_e": 0.58}, "emptiest_Rh_site_before_it_was_emptied": {"height_A": -3.33, "neighbours_A": {"Rh": [2.66, 2.67, 2.67, 2.67, 2.67, 2.69, 2.69, 2.69, 2.7, 2.73, 2.77, 2.79]}, "next_atom_beyond_those_A": 3.79, "Voronoi_volume_A3": 13.9}, "nearest_atom_to_that_site_now_A": 2.61, "Si_to_that_A": 2.69, "over_the_lowest_form_eV": {"r²SCAN": 0.31}}, {"form": "G", "Si": {"height_A": -3.36, "neighbours_A": {"Rh": [2.57, 2.61, 2.63, 2.64, 2.65, 2.65, 2.66, 2.67, 2.7, 2.7, 2.8]}, "next_atom_beyond_those_A": 3.75, "Voronoi_volume_A3": 14.2, "from_the_nearest_Rh_site_A": 0.04, "Bader_charge_e": 0.58}, "emptiest_Rh_site_before_it_was_emptied": {"height_A": -3.31, "neighbours_A": {"Rh": [2.66, 2.67, 2.67, 2.68, 2.69, 2.69, 2.69, 2.7, 2.72, 2.73, 2.77, 2.79]}, "next_atom_beyond_those_A": 3.75, "Voronoi_volume_A3": 14.0}, "nearest_atom_to_that_site_now_A": 2.53, "Si_to_that_A": 2.65, "over_the_lowest_form_eV": {"r²SCAN": 0.36}}], "lowest_form_over_the_lowest_state_of_Si_here_eV": {"r²SCAN": 1.27, "PBEsol": 1.35, "RPBE": 1.19}, "main_hops": [{"hop": 1, "between_forms": ["C", "E"], "atoms_that_move_A": [["Si", 2.88]], "Si_at_the_top": {"height_A": -3.53, "neighbours_A": {"Rh": [2.26, 2.32, 2.36, 2.43]}, "next_atom_beyond_those_A": 2.7, "Voronoi_volume_A3": 16.2, "Bader_charge_e": 1.12}, "top_over_its_two_ends_eV": {"r²SCAN": [0.86, 0.81]}, "top_over_the_lowest_form_eV": {"r²SCAN": 0.94}}, {"hop": 2, "between_forms": ["one that isn't listed", "one that isn't listed"], "atoms_that_move_A": [["Rh", 2.46]], "Rh_at_the_top": {"height_A": -2.36, "neighbours_A": {"Si": [2.31], "Rh": [2.5, 2.58, 2.69, 2.74, 2.75]}, "next_atom_beyond_those_A": 3.04, "Voronoi_volume_A3": 17.4, "Bader_charge_e": -0.33}, "top_over_the_lowest_form_eV": {"r²SCAN": 1.26}}, {"hop": 3, "between_forms": ["one that isn't listed", "one that isn't listed"], "atoms_that_move_A": [["Rh", 2.61]], "Rh_at_the_top": {"height_A": -3.22, "neighbours_A": {"Si": [2.28], "Rh": [2.44, 2.55, 2.72, 2.77, 2.79]}, "next_atom_beyond_those_A": 3.17, "Voronoi_volume_A3": 17.5, "Bader_charge_e": -0.31}, "top_over_the_lowest_form_eV": {"r²SCAN": 1.27}}, {"hop": 4, "between_forms": ["one that isn't listed", "G"], "atoms_that_move_A": [["Rh", 2.59]], "Rh_at_the_top": {"height_A": -3.37, "neighbours_A": {"Si": [2.27], "Rh": [2.52, 2.53, 2.7, 2.76, 2.81]}, "next_atom_beyond_those_A": 3.15, "Voronoi_volume_A3": 17.7, "Bader_charge_e": -0.32}, "top_over_the_lowest_form_eV": {"r²SCAN": 1.27}}, {"hop": 5, "between_forms": ["F", "G"], "atoms_that_move_A": [["Rh", 2.62]], "Rh_at_the_top": {"height_A": -3.2, "neighbours_A": {"Si": [2.28], "Rh": [2.46, 2.56, 2.72, 2.75, 2.76]}, "next_atom_beyond_those_A": 3.15, "Voronoi_volume_A3": 17.6, "Bader_charge_e": -0.33}, "top_over_its_two_ends_eV": {"r²SCAN": [0.97, 0.91]}, "top_over_the_lowest_form_eV": {"r²SCAN": 1.28}}], "lowest_route_along_[-101]": {"hops_in_a_repeat": 27, "repeat_A": {"[-101]": 10.75, "[1-21]": 0.0}, "highest_hop": 5, "migration_barrier_eV": {"r²SCAN": 1.28, "PBEsol": 1.63, "RPBE": 1.15}}, "lowest_route_along_[1-21]": {"hops_in_a_repeat": 27, "repeat_A": {"[-101]": 5.38, "[1-21]": 9.31}, "highest_hop": 5, "migration_barrier_eV": {"r²SCAN": 1.28, "PBEsol": 1.63, "RPBE": 1.15}}}, {"defect": "Si as an interstitial, or on a site beside an interstitial Rh atom", "not_calculated": "The learned potential put this defect's forms, and any routes that it found, over 1 eV above another's."}], "result": {"in the perfect crystal": {"carried_in_r²SCAN_by": "Si in place of Rh, with one Rh vacancy", "activation_energy_eV": {"r²SCAN": 2.85, "PBEsol": 3.24, "RPBE": 2.62}}, "along [-101]": {"carried_in_r²SCAN_by": "Si in place of Rh, with one Rh vacancy", "activation_energy_eV": {"r²SCAN": 2.54, "PBEsol": 2.97, "RPBE": 2.34}}, "along [1-21]": {"carried_in_r²SCAN_by": "Si in place of Rh, with one Rh vacancy", "activation_energy_eV": {"r²SCAN": 2.54, "PBEsol": 2.97, "RPBE": 2.34}}, "segregation_energy_eV_negative_if_bound": {"r²SCAN": 0.03, "PBEsol": 0.0, "RPBE": 0.01}, "easiest_top_over_the_lowest_state_in_the_perfect_crystal_eV": {"r²SCAN": 2.58, "PBEsol": 2.97, "RPBE": 2.35}, "easiest_direction_less_the_perfect_crystal_eV": {"r²SCAN": -0.31, "PBEsol": -0.27, "RPBE": -0.28}, "agreement": "The methods agree on the sign. In r²SCAN, PBEsol and RPBE the activation energy is lower along the interface. They span 0.04 eV, or 13% of the largest.", "with_the_segregation_energy_counted": {"about": "That difference plus the segregation energy is the change in the activation energy of the flux of Si, while it's dilute and in equilibrium with the perfect crystal. A strongly bound one soon fills its sites, and then gains less.", "easiest_direction_less_the_perfect_crystal_eV": {"r²SCAN": -0.28, "PBEsol": -0.27, "RPBE": -0.27}, "agreement": "The methods agree on the sign. In r²SCAN, PBEsol and RPBE that flux has a lower activation energy along the interface. They span 0.01 eV, or 4% of the largest."}, "log10_rates": {"about": "The common logarithm of (kT/h) exp(−E/kT), per second, with that activation energy as E. The prefactor is assumed, and entropies and correlation are left out, so it may be off by a few powers of ten.", "at_100_C": {"easiest direction": {"r²SCAN": -21.4, "PBEsol": -27.2, "RPBE": -18.7, "spread": 8.5}, "perfect crystal": {"r²SCAN": -25.6, "PBEsol": -30.9, "RPBE": -22.5, "spread": 8.4}}, "at_400_C": {"easiest direction": {"r²SCAN": -5.9, "PBEsol": -9.1, "RPBE": -4.4, "spread": 4.7}, "perfect crystal": {"r²SCAN": -8.2, "PBEsol": -11.1, "RPBE": -6.5, "spread": 4.6}}}}, "structures": {"of": "Si in place of Rh, with one Rh vacancy, at the interface, relaxed in r²SCAN", "cell_A": [[10.7495, 0.0, 0.0], [-5.3747, 9.3093, 0.0], [5.3747, -3.1031, 22.6404]], "interface_at_z_A": 11.32, "symbols": "N N N N N N N N N N N N N Ti Ti Ti Ti Ti Ti Ti Ti Ti Ti Ti Ti Ti Rh Rh Rh Rh Rh Rh Rh Rh Rh Rh Rh Rh Rh Rh Rh Rh Ti Ti Ti Ti Ti Ti Ti Ti Ti Ti Ti Ti Ti N N N N N N N N N N N N N Ti Ti Ti Ti Ti Ti Ti Ti Ti Ti Ti Ti Ti N N N N N N N N N N N N N Ti Ti Ti Ti Ti Ti Ti Ti Ti Ti Ti Ti Ti Rh Rh Rh Rh Rh Rh Rh Rh Rh Rh Rh Rh Rh Rh Rh Rh Rh Rh Rh Rh Rh Rh Rh Rh Rh Rh Rh Rh Rh Rh Rh Rh Rh Rh Rh Rh Rh Rh Rh Rh Rh Rh Rh Rh Rh Rh Rh Rh Rh Rh Rh Rh Rh Rh Rh Rh Rh Rh Rh Rh Rh Rh Rh Rh Rh Rh Rh Rh Rh Rh Rh Rh Rh Rh Rh Rh Rh Rh Si", "lowest_form_A": [[9.93, 3.37, 18.46], [12.0, 1.18, 18.49], [2.04, 4.05, 18.47], [14.06, -0.97, 18.46], [4.16, 1.89, 18.52], [4.92, 4.77, 18.52], [-0.01, 6.21, 18.44], [6.21, -0.24, 18.47], [7.03, 2.67, 18.52], [7.85, 5.52, 18.47], [8.24, -2.38, 18.46], [9.1, 0.5, 18.49], [11.13, -1.67, 18.49], [8.7, 2.19, 19.66], [10.74, 0.0, 19.64], [11.54, 2.84, 19.67], [12.8, -2.11, 19.67], [2.91, 0.68, 19.66], [3.64, 3.53, 19.66], [9.51, 5.06, 19.66], [4.99, -1.45, 19.66], [5.87, 1.4, 19.66], [6.59, 4.39, 19.66], [1.61, 5.72, 19.66], [7.88, -0.72, 19.67], [4.5, 6.45, 19.66], [-0.01, 6.21, 21.76], [3.95, -0.75, 21.79], [2.63, 1.65, 21.8], [1.39, 3.95, 21.79], [2.73, 6.26, 21.79], [6.63, -0.76, 21.79], [5.28, 1.58, 21.92], [4.09, 3.95, 21.92], [5.47, 6.21, 21.8], [9.43, -0.79, 21.76], [8.0, 1.46, 21.8], [6.73, 3.8, 21.92], [8.09, 6.13, 21.79], [12.08, -0.73, 21.76], [10.71, 1.54, 21.76], [9.42, 3.81, 21.79], [7.39, 7.14, 12.4], [9.46, 4.91, 12.36], [4.86, -1.42, 12.36], [0.85, 2.83, 12.4], [1.66, 5.76, 12.19], [7.79, -0.69, 12.38], [2.85, 0.72, 12.39], [3.73, 3.61, 12.39], [4.53, 6.47, 12.39], [10.73, -0.01, 12.42], [5.74, 1.45, 12.41], [6.59, 4.26, 12.4], [8.66, 2.1, 12.38], [-1.69, 6.64, 13.52], [0.41, 4.53, 13.49], [1.19, 7.39, 13.49], [2.49, 2.38, 13.59], [3.26, 5.27, 13.53], [9.46, -1.18, 13.56], [4.51, 0.23, 13.58], [5.35, 3.1, 13.62], [6.16, 5.95, 13.58], [12.38, -0.5, 13.57], [7.41, 0.96, 13.6], [8.24, 3.79, 13.59], [10.33, 1.67, 13.57], [7.83, 5.48, 14.77], [9.91, 3.33, 14.76], [-0.02, 6.19, 14.7], [11.98, 1.18, 14.79], [2.05, 4.07, 14.74], [2.85, 6.92, 14.74], [3.29, -0.97, 14.77], [4.12, 1.9, 14.78], [4.93, 4.77, 14.78], [11.13, -1.68, 14.79], [6.17, -0.24, 14.76], [7.01, 2.63, 14.78], [9.07, 0.48, 14.79], [9.5, 5.01, 16.0], [11.57, 2.87, 16.02], [1.63, 5.73, 15.99], [2.88, 0.7, 16.03], [3.7, 3.58, 16.03], [4.51, 6.45, 16.02], [4.95, -1.44, 16.0], [5.78, 1.43, 16.04], [6.59, 4.3, 16.04], [12.8, -2.16, 16.02], [7.83, -0.72, 16.01], [8.67, 2.16, 16.03], [10.73, -0.0, 16.03], [8.26, 3.83, 17.28], [10.34, 1.68, 17.26], [0.41, 4.54, 17.26], [12.39, -0.49, 17.26], [2.47, 2.38, 17.28], [3.29, 5.25, 17.28], [9.09, 6.68, 17.27], [4.54, 0.23, 17.28], [5.36, 3.11, 17.31], [6.18, 5.97, 17.28], [6.6, -1.9, 17.26], [7.44, 0.97, 17.28], [9.48, -1.19, 17.26], [-4.01, 8.58, 1.44], [-0.0, 1.56, 1.43], [-1.37, 3.89, 1.45], [-2.68, 6.27, 1.45], [-1.31, 8.59, 1.45], [2.68, 1.58, 1.42], [1.32, 3.88, 1.44], [0.01, 6.22, 1.49], [1.4, 8.53, 1.44], [5.41, 1.57, 1.41], [4.03, 3.88, 1.41], [2.72, 6.19, 1.45], [4.07, 8.53, 1.43], [8.08, 1.55, 1.41], [6.72, 3.91, 1.41], [5.4, 6.24, 1.42], [-2.66, 7.8, 3.63], [1.37, 0.82, 3.64], [0.01, 3.12, 3.62], [-1.33, 5.46, 3.64], [0.03, 7.79, 3.64], [4.06, 0.81, 3.63], [2.71, 3.13, 3.63], [1.37, 5.45, 3.64], [2.73, 7.77, 3.62], [6.75, 0.8, 3.62], [5.4, 3.13, 3.62], [4.06, 5.44, 3.63], [5.4, 7.78, 3.64], [9.43, 0.79, 3.62], [8.08, 3.12, 3.62], [6.75, 5.46, 3.62], [-1.3, 7.01, 5.83], [2.73, 0.02, 5.82], [1.38, 2.36, 5.84], [0.03, 4.7, 5.83], [1.38, 7.01, 5.84], [5.43, 0.04, 5.81], [4.07, 2.35, 5.82], [2.72, 4.68, 5.83], [4.06, 7.01, 5.83], [8.12, 0.03, 5.81], [6.76, 2.37, 5.82], [5.4, 4.69, 5.82], [6.75, 7.02, 5.82], [10.8, 0.03, 5.83], [9.45, 2.36, 5.81], [8.08, 4.69, 5.81], [4.15, -0.75, 8.0], [2.76, 1.58, 8.03], [1.36, 3.95, 8.06], [2.67, 6.21, 8.05], [6.83, -0.7, 7.98], [5.44, 1.6, 8.01], [4.05, 3.9, 8.02], [5.41, 6.22, 8.03], [9.48, -0.75, 8.02], [8.12, 1.62, 8.02], [6.75, 3.92, 8.01], [8.11, 6.26, 7.99], [12.17, -0.73, 8.02], [10.79, 1.6, 8.02], [9.43, 3.94, 7.99], [0.25, 7.68, 10.1], [4.19, 0.78, 10.28], [2.69, 3.11, 10.27], [4.05, 5.4, 10.26], [2.85, 7.71, 10.24], [6.87, 0.81, 10.29], [5.43, 3.13, 10.29], [6.81, 5.53, 10.29], [5.5, 7.8, 10.3], [9.49, 0.79, 10.3], [8.12, 3.24, 10.27], [-1.14, 5.56, 10.09], [-2.54, 7.85, 10.28], [1.39, 0.83, 10.3], [0.0, 3.18, 10.26], [0.1, 6.23, 7.9]], "top_of_the_easiest_route_A": [[9.93, 3.37, 18.46], [12.0, 1.18, 18.49], [2.04, 4.05, 18.47], [14.06, -0.97, 18.46], [4.16, 1.89, 18.52], [4.92, 4.77, 18.52], [-0.01, 6.21, 18.44], [6.21, -0.24, 18.47], [7.03, 2.67, 18.52], [7.85, 5.52, 18.47], [8.24, -2.38, 18.46], [9.1, 0.5, 18.49], [11.13, -1.67, 18.49], [8.7, 2.19, 19.66], [10.74, 0.0, 19.64], [11.54, 2.84, 19.67], [12.8, -2.11, 19.67], [2.91, 0.68, 19.66], [3.64, 3.53, 19.66], [9.51, 5.06, 19.66], [4.99, -1.45, 19.66], [5.87, 1.4, 19.66], [6.59, 4.39, 19.66], [1.61, 5.72, 19.66], [7.88, -0.72, 19.67], [4.5, 6.45, 19.66], [-0.01, 6.21, 21.76], [3.95, -0.75, 21.79], [2.63, 1.65, 21.8], [1.39, 3.95, 21.79], [2.73, 6.26, 21.79], [6.63, -0.76, 21.79], [5.28, 1.58, 21.92], [4.09, 3.95, 21.92], [5.47, 6.21, 21.8], [9.43, -0.79, 21.76], [8.0, 1.46, 21.8], [6.73, 3.8, 21.92], [8.09, 6.13, 21.79], [12.08, -0.73, 21.76], [10.71, 1.54, 21.76], [9.42, 3.81, 21.79], [7.4, 7.13, 12.38], [9.5, 4.93, 12.41], [4.86, -1.42, 12.39], [0.86, 2.86, 12.39], [1.7, 5.78, 12.4], [7.81, -0.67, 12.38], [2.85, 0.72, 12.38], [3.75, 3.6, 12.41], [4.56, 6.47, 12.39], [10.72, 0.0, 12.39], [5.74, 1.44, 12.4], [6.6, 4.26, 12.4], [8.67, 2.11, 12.38], [-1.69, 6.64, 13.55], [0.44, 4.54, 13.54], [1.2, 7.42, 13.54], [2.5, 2.38, 13.58], [3.31, 5.26, 13.58], [9.47, -1.17, 13.56], [4.51, 0.24, 13.58], [5.36, 3.1, 13.61], [6.17, 5.95, 13.59], [12.38, -0.5, 13.56], [7.41, 0.98, 13.59], [8.25, 3.8, 13.59], [10.35, 1.68, 13.56], [7.83, 5.48, 14.78], [9.92, 3.34, 14.77], [-0.02, 6.2, 14.75], [11.99, 1.19, 14.78], [2.06, 4.06, 14.77], [2.88, 6.94, 14.77], [3.28, -0.96, 14.78], [4.13, 1.9, 14.78], [4.94, 4.77, 14.78], [11.14, -1.67, 14.79], [6.18, -0.24, 14.77], [7.02, 2.63, 14.78], [9.08, 0.49, 14.78], [9.5, 5.01, 16.01], [11.58, 2.86, 16.02], [1.64, 5.73, 16.01], [2.89, 0.71, 16.03], [3.71, 3.58, 16.04], [4.53, 6.45, 16.03], [4.95, -1.43, 16.01], [5.78, 1.44, 16.04], [6.6, 4.3, 16.05], [12.8, -2.15, 16.02], [7.84, -0.7, 16.02], [8.68, 2.16, 16.03], [10.74, 0.0, 16.02], [8.26, 3.83, 17.28], [10.34, 1.68, 17.26], [0.41, 4.54, 17.27], [12.39, -0.49, 17.26], [2.48, 2.38, 17.28], [3.29, 5.25, 17.29], [9.08, 6.68, 17.27], [4.55, 0.23, 17.28], [5.37, 3.11, 17.32], [6.18, 5.98, 17.28], [6.6, -1.9, 17.27], [7.44, 0.97, 17.28], [9.49, -1.18, 17.26], [-4.03, 8.57, 1.42], [-0.02, 1.55, 1.42], [-1.39, 3.88, 1.45], [-2.69, 6.26, 1.44], [-1.33, 8.58, 1.44], [2.67, 1.57, 1.41], [1.3, 3.87, 1.45], [-0.01, 6.22, 1.49], [1.39, 8.52, 1.43], [5.39, 1.56, 1.4], [4.02, 3.88, 1.4], [2.72, 6.19, 1.47], [4.06, 8.53, 1.42], [8.07, 1.54, 1.4], [6.71, 3.91, 1.4], [5.39, 6.24, 1.41], [-2.68, 7.79, 3.63], [1.35, 0.8, 3.62], [-0.02, 3.12, 3.63], [-1.35, 5.45, 3.64], [0.01, 7.77, 3.61], [4.04, 0.81, 3.61], [2.68, 3.12, 3.59], [1.35, 5.44, 3.64], [2.71, 7.77, 3.63], [6.73, 0.78, 3.58], [5.37, 3.12, 3.58], [4.05, 5.44, 3.62], [5.4, 7.78, 3.62], [9.41, 0.79, 3.62], [8.05, 3.12, 3.6], [6.73, 5.45, 3.62], [-1.33, 7.01, 5.8], [2.7, 0.02, 5.81], [1.34, 2.35, 5.81], [0.01, 4.68, 5.81], [1.38, 7.02, 5.8], [5.41, 0.03, 5.79], [4.05, 2.35, 5.79], [2.72, 4.66, 5.81], [4.05, 7.0, 5.81], [8.09, 0.04, 5.8], [6.72, 2.34, 5.7], [5.4, 4.67, 5.82], [6.73, 7.0, 5.82], [10.76, 0.04, 5.83], [9.38, 2.36, 5.85], [8.04, 4.65, 5.85], [0.04, 6.28, 7.95], [4.08, -0.74, 7.99], [2.69, 1.59, 8.01], [1.37, 3.87, 7.98], [2.73, 6.2, 7.98], [6.82, -0.61, 7.97], [4.17, 3.85, 7.99], [5.41, 6.21, 8.01], [9.45, -0.77, 8.0], [7.05, 2.58, 8.12], [8.04, 6.21, 7.98], [12.12, -0.73, 8.02], [10.68, 1.59, 8.02], [9.43, 3.98, 7.99], [1.34, 5.44, 10.12], [0.16, 7.85, 10.17], [4.16, 0.85, 10.25], [2.68, 3.12, 10.27], [4.05, 5.42, 10.24], [2.8, 7.73, 10.23], [6.88, 0.9, 10.26], [5.48, 3.16, 10.3], [6.76, 5.58, 10.28], [5.46, 7.84, 10.3], [9.45, 0.8, 10.28], [8.09, 3.32, 10.34], [-1.3, 5.63, 10.17], [-2.6, 7.94, 10.26], [1.36, 0.86, 10.29], [-0.06, 3.16, 10.24], [5.11, 1.42, 7.86]]}, "run_times": ["search for forms and paths on the learned potential PET-MAD, 18 runs (107 to 187 atoms): 2 to 1,199 s each on 8 vCPUs (AMD EPYC, Intel Xeon).", "search for forms and paths on the learned potential PET-MAD, 2 runs (186 to 188 atoms): 3,949 to 5,299 s each on 16 vCPUs (AMD EPYC, Intel Xeon).", "r²SCAN relaxations of forms, paths and saddles in the DFT code, 48 runs (186 to 187 atoms): 176 to 1,636 s each on 16 vCPUs (AMD EPYC, Intel Xeon).", "r²SCAN single point, with a search for lower electronic states, in the DFT code, 20 runs (107 to 187 atoms): 37 to 135 s each on one H100.", "PBEsol stresses of the perfect crystal, for its lattice, in the DFT code (1 atoms): 6 s on 16 vCPUs (AMD EPYC).", "PBEsol single point, with a search for lower electronic states, in the DFT code, 7 runs (107 to 187 atoms): 21 to 50 s each on one H100.", "RPBE stresses of the perfect crystal, for its lattice, in the DFT code (1 atoms): 5 s on 16 vCPUs (AMD EPYC).", "RPBE single point, with a search for lower electronic states, in the DFT code, 8 runs (107 to 187 atoms): 23 to 75 s each on one H100.", "PBEsol single point, with a search for lower electronic states, in the DFT code, 2 runs (186 atoms): 733 to 1,117 s each on 16 vCPUs (AMD EPYC, Intel Xeon).", "RPBE single point, with a search for lower electronic states, in the DFT code, 2 runs (186 atoms): 689 to 1,108 s each on 16 vCPUs (Intel Xeon, Intel Xeon 6975P-C).", "r²SCAN single point, with a search for lower electronic states, in the DFT code (187 atoms): 116 s on one H200.", "PBEsol single point, with a search for lower electronic states, in the DFT code, 2 runs (108 to 187 atoms): 21 to 75 s each on one H200.", "r²SCAN relaxations of forms, paths and saddles in the DFT code, 4 runs (107 to 108 atoms): 342 to 453 s each on 8 vCPUs (AMD EPYC, Intel Xeon).", "RPBE single point, with a search for lower electronic states, in the DFT code (108 atoms): 22 s on one H200."]}